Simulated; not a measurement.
{"series": "Adsorption of NHx on hydroxylated MgO(111), with 13.1 bridging OH per nm²", "what_changes": "the number of H", "about": "These values are gathered from the members' own records, and the series may have further members that aren't given here. A pair of members is compared in the methods that have both. The methods disagree on it if two put it in opposite orders, each by more than any stated margin, and it's otherwise too close to tell if one is within that margin. Signs are counted likewise. A percentage is null where the mean size is within the margin. Agreement between methods doesn't show that they're right.", "quantities": [{"quantity": "adsorption energy, in eV", "methods_and_checks": ["Plane-wave PAW DFT, with one adsorbate in a periodic slab's cell. A learned potential proposed the poses, r²SCAN+rVV10 relaxed the best, and the other functionals took its lowest structure, which they relaxed again on metals and left as it was elsewhere, so another form may be lower in them. Each value is for the lowest structure found in which the adsorbate stays whole, counted from the clean slab and the free adsorbate, and is negative for binding. A member that reacted in every start, or in effect in its lowest structure, is missing. Reactions weren't searched for and no barrier was calculated, so a member with no remark on a lower product may be only metastable too. Members can also differ in their cell, as each one's coverage shows, and unlike surfaces in their slab's thickness and in how fully they're ended."], "members": [{"member": "N", "note": "1.1 per nm²; hydrogen-bonded; the search also met a lower product of a reaction, at -2.10 eV in r²SCAN+rVV10; its class is unchecked against measurements", "r²SCAN+rVV10": -0.11, "rev-vdW-DF2": -0.14, "RPBE-D3": -0.15, "HSE06-D3": -0.09, "ωB97M-V": -0.07}, {"member": "NH2", "note": "1.1 per nm²; hydrogen-bonded; its class is unchecked against measurements", "r²SCAN+rVV10": -0.31, "rev-vdW-DF2": -0.28, "RPBE-D3": -0.35, "HSE06-D3": -0.3, "ωB97M-V": -0.28}, {"member": "NH3", "note": "1.1 per nm²; hydrogen-bonded; its class is unchecked against measurements", "r²SCAN+rVV10": -0.29, "rev-vdW-DF2": -0.23, "RPBE-D3": -0.31, "HSE06-D3": -0.29, "ωB97M-V": -0.27}], "agreement": {"margin": 0.05, "all methods": {"on_each_member's_sign": {"agree": 3, "disagree": 0}, "on_each_pair's_order": {"agree": 2, "disagree": 0, "too_close_to_tell": 1}}, "rev-vdW-DF2 against r²SCAN+rVV10": {"on_each_member's_sign": {"agree": 3, "disagree": 0}, "on_each_pair's_order": {"agree": 2, "disagree": 0, "too_close_to_tell": 1}, "mean_difference": 0.02, "mean_absolute_difference_as_percent_of_the_mean_size": 16.9, "mean_absolute_difference_in_changes_between_members_as_percent_of_their_mean_size": 45.0}, "RPBE-D3 against r²SCAN+rVV10": {"on_each_member's_sign": {"agree": 3, "disagree": 0}, "on_each_pair's_order": {"agree": 2, "disagree": 0, "too_close_to_tell": 1}, "mean_difference": -0.0333, "mean_absolute_difference_as_percent_of_the_mean_size": 14.1, "mean_absolute_difference_in_changes_between_members_as_percent_of_their_mean_size": 10.0}, "HSE06-D3 against r²SCAN+rVV10": {"on_each_member's_sign": {"agree": 3, "disagree": 0}, "on_each_pair's_order": {"agree": 2, "disagree": 0, "too_close_to_tell": 1}, "mean_difference": 0.01, "mean_absolute_difference_as_percent_of_the_mean_size": 4.2, "mean_absolute_difference_in_changes_between_members_as_percent_of_their_mean_size": 10.0}, "ωB97M-V against r²SCAN+rVV10": {"on_each_member's_sign": {"agree": 3, "disagree": 0}, "on_each_pair's_order": {"agree": 2, "disagree": 0, "too_close_to_tell": 1}, "mean_difference": 0.03, "mean_absolute_difference_as_percent_of_the_mean_size": 12.7, "mean_absolute_difference_in_changes_between_members_as_percent_of_their_mean_size": 10.0}}}]}